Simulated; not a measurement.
{"property": "nucleation of a metal on a surface: a small cluster, flat against heaped", "metal": "Mg", "atoms": 4, "substrate": "θ-TaN(0001), with a full layer of NH in the places of the next N", "series": ["Mg clusters on θ-TaN(0001), with a full layer of NH in the places of the next N, by the number of atoms", "Clusters of 4 atoms on θ-TaN(0001), with a full layer of NH in the places of the next N, by the metal", "Clusters of 4 Mg atoms, by the substrate"], "slab": "The slab was cut from the bulk crystal, with 7 atomic layers, and Ta outermost on both sides before its top was covered. The lowest 3 are held at the bulk's places. Its cell has 108 atoms. θ-TaN has the structure of WC, and isn't the usual hexagonal phase, ε. Barrier films are mostly cubic or amorphous. The full, ordered layer is an idealised ending.", "method": "Plane-wave PAW DFT, with a dipole correction, a 3×3 k-mesh and 0.15 eV of Gaussian smearing, from which the energies are extrapolated to none. PBEsol (cutoff 510 eV) chose the structures. r²SCAN+rVV10 (510 eV) and RPBE (510 eV) relaxed those again wherever they give a value, with no wider search. All are on r²SCAN+rVV10's lattice. In the DFT code each final energy had a search for lower electronic states with collinear spins, which doesn't try every magnetic order. There is no spin–orbit, zero-point or thermal term, and no vibrations were calculated. The free atom is in each method's lowest state, which needn't be the real atom's.", "search": "The learned potentials PET-MAD-S v1.6.0 and PET-OMat-S v1.0.0 (with D3) and a third one relaxed 522 random, grown and altered starts, some of them as deep as the lone adatom, and any that split or came within 4.3 Å of its periodic image was dropped. PBEsol at 450 eV on a 2×2 k-mesh shifted off Γ began to relax 29 of their low structures, and went on with 7, of which 3 had the full settings. A potential also chose some of the relaxations' steps, but every structure here ends on DFT's own forces (at most 0.06 eV/Å, or 0.08 in the other relaxed methods).", "definitions": "A cluster is heaped if an atom sits on top of others, or stands over 1.2 Å above one and clearly further from the slab, so an upright one counts. Any other is called flat, and can be tilted, puckered or even three-dimensional. Either may be a saddle. One under which a bond of the slab has parted counts apart, as reacted. Reactions, alloying and defects weren't searched for. But for their difference, the energies are of the lower of flat and heaped, and a positive binding is a gain.", "known_errors": "This method missed our own marks against measurements. In r²SCAN+rVV10, dimers' binding on metals had a median error of 47% (0.09 eV; always guessing the measured median gives 34%), too strong in 6 of 14, with the right sign in 10 of 11 changes over 0.1 eV. Lone atoms' binding, nearly all on metals, had a median error of 26% (0.53 eV; always guessing the measured median gives 15%), too strong in 21 of 26, with the right sign in 48 of 62 changes over 0.1 eV. Whether the flat cluster of six is the lower gave the observed wetting in 50 of 59 pairs, and wrongly said 'wets' in 9 and 'does not wet' in 0, while guessing that metals alone are wetted gets 50. No nitride, silica or passivated face was among these. A search of twice the effort from another seed, on 25 random pairs of this sort, ended over 0.1 eV lower for 8 of 129 structures and as much higher for 1 (by at most 1.2 eV, or 11% of that one's binding against free atoms). It found 6 forms that the first hadn't, and missed 3. With a denser mesh (and a metal one layer thicker) or a wider sheet, the binding per atom of 12 clusters of four against free atoms moved by at most 0.09 eV (2%). Heaped less flat moved by at most 0.11 eV (10% of its mean size), but for one case whose new search missed the lowest heap, by 2.0 eV.", "doubts": ["Some of these results are doubtful; see the notes after them."], "energies_eV": {"heaped less flat, for the whole cluster (positive if flat is lower)": {"PBEsol": -0.12, "r²SCAN+rVV10": 0.04, "RPBE": -0.42}, "binding per atom, against lone adatoms": {"PBEsol": -0.25, "r²SCAN+rVV10": -0.31, "RPBE": -0.2}, "binding of the last atom, against a lone adatom": {"PBEsol": -0.52, "r²SCAN+rVV10": -0.78, "RPBE": -0.31}, "energy per atom over the bulk metal": {"PBEsol": 0.27, "r²SCAN+rVV10": 0.13, "RPBE": 0.49}, "binding per atom, against free atoms": {"PBEsol": 1.44, "r²SCAN+rVV10": 1.69, "RPBE": 0.85}, "binding against two clusters, of 2 and 2 atoms": {"PBEsol": -0.83, "r²SCAN+rVV10": -1.06, "RPBE": -0.58}}, "agreement_on_the_sign": {"heaped less flat, for the whole cluster (positive if flat is lower)": "too close to tell, as a value is within 0.05 eV of zero", "binding per atom, against lone adatoms": "all 3 methods agree"}, "reacted_over_the_lowest_intact_in_PBEsol_eV": -1.48, "structures_in_PBEsol": {"surface_cell_ang": [[10.15, 0.0], [-5.07, 8.79]], "flat": {"shape": "a line", "raised_atoms": 0, "distances_between_neighbours_ang": [2.91, 2.91, 3.01], "each_atom's_nearest_in_the_slab_ang": ["N 2.09, N 2.09, N 2.13, H 2.21, H 2.32, H 2.32", "N 2.11, N 2.19, N 2.19, H 2.21, H 2.25, H 2.42", "N 2.11, N 2.19, N 2.19, H 2.21, H 2.25, H 2.42", "N 2.09, N 2.09, N 2.13, H 2.21, H 2.32, H 2.33"], "heights_over_the_clean_slab's_highest_atom_but_H_ang": [1.34, 1.44, 1.45, 1.34], "largest_move_of_a_slab_atom_but_H_ang": 0.19, "bader_charge_e": 4.37, "atoms'_Hirshfeld_moments_muB": [0.0, 0.0, 0.0, 0.0], "moment_of_the_cell_muB": 0.0, "work_function_eV": 3.77, "binding_within_the_cluster_lifted_off_and_frozen_eV": 0.37, "binding_of_that_frozen_cluster_to_the_slab_eV": 5.27, "distance_to_its_periodic_image_ang": 5.1, "atoms_from_its_middle_ang": ["Mg -3.80 2.23 -0.05", "Mg -1.32 0.73 0.05", "Mg 1.29 -0.78 0.05", "Mg 3.83 -2.18 -0.05"], "nearest_slab_atoms_ang": ["N -4.62 0.77 -1.30", "N 2.98 -3.62 -1.30", "N 5.52 -2.16 -1.29", "N -4.63 3.70 -1.29", "N 0.43 -2.16 -1.30", "N -2.08 -0.70 -1.30", "N 3.03 -0.63 -1.27", "N -2.06 2.31 -1.27", "N 0.47 0.82 -1.21", "H -2.30 -1.19 -0.42", "H 0.12 -2.58 -0.42", "H -4.75 0.26 -0.40", "H 2.60 -3.98 -0.40", "H -1.63 2.88 -0.52", "H 3.31 0.03 -0.52", "H -5.00 4.18 -0.46", "H 6.12 -2.23 -0.46", "H 0.88 1.52 -0.57", "Ta -5.49 2.23 -2.60", "Ta 4.68 -3.64 -2.60", "Ta -2.93 0.77 -2.59", "Ta 2.13 -2.16 -2.59", "Ta 4.70 -0.69 -2.63", "Ta -2.94 3.72 -2.63", "Ta -0.40 -0.69 -2.59", "Ta -0.40 2.24 -2.64", "Ta 2.14 0.78 -2.64", "H -7.16 2.29 -0.34", "H 5.57 -5.05 -0.34"]}, "heaped": {"shape": "three-dimensional", "raised_atoms": 1, "distances_between_neighbours_ang": [2.95, 3.16, 3.16, 3.61], "each_atom's_nearest_in_the_slab_ang": ["N 2.06, N 2.07, N 2.11, H 2.29", "N 2.08, N 2.09, N 2.11, H 2.17, H 2.25, H 2.32", "H 2.38", "N 2.05, N 2.10, N 2.12, H 2.24, H 2.29"], "heights_over_the_clean_slab's_highest_atom_but_H_ang": [1.33, 1.3, 3.07, 1.32], "largest_move_of_a_slab_atom_but_H_ang": 0.18, "bader_charge_e": 3.52, "atoms'_Hirshfeld_moments_muB": [0.0, 0.0, 0.0, 0.0], "moment_of_the_cell_muB": 0.0, "work_function_eV": 2.94, "binding_within_the_cluster_lifted_off_and_frozen_eV": 0.88, "binding_of_that_frozen_cluster_to_the_slab_eV": 4.88, "distance_to_its_periodic_image_ang": 5.2, "atoms_from_its_middle_ang": ["Mg -1.87 -0.98 -0.43", "Mg 3.09 -0.92 -0.46", "Mg 0.61 -0.06 1.32", "Mg -1.82 1.96 -0.43"], "nearest_slab_atoms_ang": ["N -0.19 2.00 -1.68", "N -0.23 -0.98 -1.68", "N -2.75 -2.41 -1.64", "N 2.31 0.55 -1.71", "N 2.29 -2.42 -1.67", "N -2.75 3.41 -1.64", "N -2.83 0.49 -1.59", "N 4.84 -0.97 -1.64", "H 2.13 1.00 -0.80", "H 0.38 2.05 -0.82", "H 1.96 -2.83 -0.79", "H -3.63 0.65 -0.95", "H 0.39 -1.05 -0.84", "H 5.38 -1.11 -0.76", "H -3.17 3.90 -0.83", "H -3.09 -3.04 -0.89", "Ta -1.05 0.51 -2.96", "Ta 1.46 -0.95 -3.00", "Ta -1.06 3.45 -2.96", "Ta 4.02 0.51 -2.96", "Ta -1.06 -2.44 -2.97", "Ta 4.01 -2.44 -2.96", "Ta -3.62 -0.97 -2.99", "Ta -3.61 1.98 -2.99", "H -0.22 4.88 -0.70", "H -0.27 -3.91 -0.72"]}, "reacted": {"shape": "planar", "distances_between_neighbours_ang": [2.76, 2.89, 2.93, 3.01, 3.01], "each_atom's_nearest_in_the_slab_ang": ["N 2.10, N 2.12, N 2.14, H 2.31, H 2.35, H 2.36", "H 1.99, N 2.07, N 2.09, N 2.20", "H 1.87, N 2.03, N 2.05, N 2.07", "N 2.07, N 2.09, N 2.09, H 2.29"], "heights_over_the_clean_slab's_highest_atom_but_H_ang": [1.39, 1.4, 1.26, 1.34], "slab_bonds_parted": {"H–N": 1}, "largest_move_of_a_slab_atom_but_H_ang": 0.19, "bader_charge_e": 5.31, "atoms'_Hirshfeld_moments_muB": [0.0, 0.0, 0.0, 0.0], "moment_of_the_cell_muB": 0.0, "work_function_eV": 3.1, "distance_to_its_periodic_image_ang": 5.1, "atoms_from_its_middle_ang": ["Mg 2.54 -0.01 0.04", "Mg -0.10 1.43 0.06", "Mg -2.50 0.08 -0.09", "Mg 0.06 -1.50 -0.01"], "nearest_slab_atoms_ang": ["H -1.71 1.17 1.20", "N -3.39 1.47 -1.27", "N -0.81 -0.03 -1.23", "N -3.36 -1.44 -1.20", "N -0.80 -2.93 -1.23", "N 1.76 -1.54 -1.22", "N -0.81 2.92 -1.24", "N 4.21 0.00 -1.23", "N 1.72 1.53 -1.17", "H -3.60 2.03 -0.43", "H 2.18 -2.21 -0.55", "H 2.14 2.23 -0.53", "H 4.86 0.00 -0.43", "H -1.18 3.48 -0.45", "H -1.15 -3.54 -0.48", "H -3.70 -2.07 -0.46", "Ta -1.67 1.46 -2.56", "Ta -4.23 0.00 -2.57", "Ta -1.67 -1.48 -2.55", "Ta 0.87 -0.01 -2.54", "Ta 0.86 -2.96 -2.59", "Ta 3.41 1.46 -2.57", "Ta 3.42 -1.48 -2.58", "Ta 0.86 2.94 -2.57", "H 1.66 -4.42 -0.31"]}}, "lone_adatom": {"binding_against_the_free_atom_eV": {"PBEsol": 1.69, "r²SCAN+rVV10": 2.0, "RPBE": 1.05}, "in_PBEsol": {"each_atom's_nearest_in_the_slab_ang": ["N 2.04, N 2.04, N 2.04"], "heights_over_the_clean_slab's_highest_atom_but_H_ang": [1.23], "largest_move_of_a_slab_atom_but_H_ang": 0.11, "bader_charge_e": 1.28, "atoms'_Hirshfeld_moments_muB": [-0.3], "moment_of_the_cell_muB": -0.4, "work_function_eV": 2.76}}, "free_atom's_unpaired_electrons": {"PBEsol": 0.0, "r²SCAN+rVV10": 0.0, "RPBE": 0.0}, "bulk_metal_cohesive_energy_eV": {"PBEsol": 1.72, "r²SCAN+rVV10": 1.82, "RPBE": 1.33}, "clean_slab_in_PBEsol": {"work_function_eV": 2.85}, "other_runs": "Those of the lone adatom, the clean slab and the other references are in this pair's record of two atoms, and each smaller cluster's in its own.", "notes_on_the_results": {"doubts": ["The lone adatom is only metastable. A separate search found one that stretches or opens a bond of the surface, and is more strongly bound by 0.17 eV in RPBE (14% of its binding).", "With 3 and 4 Mg a reacted structure lies lower in PBEsol, so the intact ones that the energies use are only metastable.", "The program questioned the state or energy of the lone adatom in r²SCAN+rVV10 (lower_energy_magnetic_state), the flat cluster of 3 in r²SCAN+rVV10 (unconfirmed_state), the heaped cluster of 3 in r²SCAN+rVV10 (unconfirmed_state), the flat cluster in r²SCAN+rVV10 (unconfirmed_state), the heaped cluster in r²SCAN+rVV10 (unconfirmed_state) and the clean slab in r²SCAN+rVV10 (lower_energy_magnetic_state).", "The clean slab is magnetic in r²SCAN+rVV10, which may be an artefact, and the energies there include whatever of that magnetism the metal quenches."]}, "run_times": ["relaxations with a learned potential, and not DFT, 5 runs (112 atoms): 1 to 27 s each on one shared H100.", "search for a cluster's structures on the learned potential PET-MAD-S v1.6.0 (112 atoms): 345 s on 8 vCPUs (Intel Xeon).", "search for a cluster's structures on the learned potential PET-OMat-S v1.0.0 (112 atoms): 659 s on 8 vCPUs (AMD EPYC).", "PBEsol points of a first look at a cluster, in the DFT code, 7 runs (112 atoms): 11 to 16 s each on one H100.", "PBEsol points of a first look at a cluster (first steps chosen on PET-MAD-S v1.6.0, corrected to them), in the DFT code, 11 runs (112 atoms): 19 to 43 s each on one H100.", "PBEsol points of a first look at a cluster (first steps chosen on PET-OMat-S v1.0.0, corrected to them), in the DFT code, 11 runs (112 atoms): 16 to 33 s each on one H100.", "PBEsol points that relax a cluster, with the search for lower states, in the DFT code, 2 runs (112 atoms): 36 s each on one H100.", "search for a cluster's structures at the lone adatom's depth, on the learned potential PET-MAD-S v1.6.0, 2 runs (112 atoms): 169 to 207 s each on 16 vCPUs (AMD EPYC).", "search for a cluster's structures at the lone adatom's depth, on the learned potential PET-OMat-S v1.0.0, 2 runs (112 atoms): 82 to 93 s each on 16 vCPUs (Intel Xeon).", "PBEsol points that relax a cluster (first steps chosen on PET-OMat-S v1.0.0, corrected to them), in the DFT code, 2 runs (112 atoms): 31 to 36 s each on one H100.", "PBEsol points that relax a cluster (first steps chosen on PET-MAD-S v1.6.0, corrected to them), in the DFT code (112 atoms): 23 s on one H100.", "PBEsol points that relax a cluster, with the search for lower states (first steps chosen on PET-OMat-S v1.0.0, corrected to them), in the DFT code (112 atoms): 62 s on one H100.", "r²SCAN+rVV10 points that relax a cluster, with the search for lower states, in the DFT code, 2 runs (112 atoms): 175 to 194 s each on one H100.", "RPBE points that relax a cluster, with the search for lower states, in the DFT code, 2 runs (112 atoms): 44 to 85 s each on one H100.", "PBEsol single points of a cluster lifted off its slab, with the search for lower states, in the DFT code, 2 runs (4 atoms): 9 s each on one H100."]}